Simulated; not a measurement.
{"material": "P4₂/mnm GeO₂(100) on P6₃/m Si₃N₄(11-20)", "family": "junctions of semiconductors and insulators", "design": {"substrate": "Si3N4", "film": "GeO2", "fit": 1}, "method": "One abrupt interface between two stoichiometric slabs in vacuum, at 0 K, with the film strained to the substrate. Indices are on the axes of each space group's standard setting. Each crystal was relaxed beforehand in r²SCAN+rVV10 in VASP. The learned potential PET-MAD ranked its faces and endings, and with D3 chose the arrangement, and but for magnetic metals and some other magnets set the film's thinning and inner displacements and each slab's far face, which DFT holds as they are. r²SCAN+rVV10 in our DFT code (PAW, 480 eV, dipole correction) relaxed up to 6 Å on each side of the interface, and the same atoms of each slab alone, for up to three pairs of endings. The values are those of the pair with the highest work of separation less the cost of its two cuts, which is the potential's less what the bare slabs gain in DFT. Band edges are those of the unstrained bulk crystals in HSE06, plus any spin–orbit shift from r²SCAN in VASP, lined up by the atoms' potentials in each slab's middle, and followed to the interface along any field there.", "check_against_measurements": {"summary": "The valence offsets were compared with published measurements on 103 pairs, whatever face was measured, and the conduction offsets on 40, many of them derived from measured gaps. They were 0.91 and 0.93 eV off (root mean square). Half of the valence offsets were within 0.38 eV, but 19 missed by over 1 eV, and the worst by 3.9 eV. Sorted afterwards, those with a face that is said to be made neutral by a partly filled plane, or with a warning of a field, did no better than predicting no change, and those with a gap of over 6 eV were about 1.2 eV off. The work and the dipole are unchecked. About a fifth of the library was added after this comparison: most of its magnets, ordered alloys and semimetals, every crystal of over 24 atoms, and those with Pr, Nd or a noble gas.", "properties": {"valence offset": {"bar": "missed, with a mean error in a change of 0.92 eV, against a bar of 0.35 and 1.76 for predicting no change", "least_change_taken_as_resolved": "0.95 eV"}, "conduction offset": {"bar": "missed, with a mean error in a change of 0.70 eV, against a bar of 0.35 and 1.42 for predicting no change", "least_change_taken_as_resolved": "0.95 eV"}}}, "warnings": ["Nothing tests how far the two crystals would react in time, or whether this interface could be grown. Other faces, endings or oxygen contents can give very different values."], "caution": "Some of these results are doubtful; see the notes after them.", "substrate": {"formula": "Si3N4", "space_group": "P6_3/m", "lattice_lengths_A": [7.597, 7.597, 2.903], "face": "(11-20)", "cells_in_the_ending": 1, "outer_planes_before_relaxing": "N, Si₂N at 1.0 Å, N at 1.4 Å, SiN₂ at 2.4 Å (the cut goes through a plane of Si₂N₂, and leaves it partly filled, with N)", "on_the_relaxed_bare_face": "each element's outermost atom lies at a depth of 0.0 Å for N and 0.6 Å for Si", "hse06_gap_eV": 5.79, "r2scan_rvv10_gap_without_spin_orbit_coupling_eV": 4.97, "spin_orbit_coupling_included": false, "bare_ionisation_energy_eV": 10.05, "bare_electron_affinity_eV": 4.26}, "film": {"formula": "GeO2", "space_group": "P4_2/mnm", "lattice_lengths_A": [4.4, 4.4, 2.875], "face": "(100)", "cells_in_the_ending": 1, "outer_planes_before_relaxing": "O, Ge at 0.9 Å, O at 1.7 Å, O at 2.2 Å", "on_the_relaxed_bare_face": "each element's outermost atom lies at a depth of 0.0 Å for O and 1.0 Å for Ge", "note": "The lattice lengths are the unstrained crystal's, and the bare levels the strained film's.", "hse06_gap_eV": 3.75, "r2scan_rvv10_gap_without_spin_orbit_coupling_eV": 2.51, "spin_orbit_coupling_included": true, "bare_ionisation_energy_eV": 9.58, "bare_electron_affinity_eV": 5.83}, "fit": "3 cells of GeO₂(100) on 1 of Si₃N₄(11-20), with [001] along [0001], in 38.2 Å² and 142 atoms; the film is strained by +0.9% and −0.3% in the plane and −0.4% along its normal", "values": {"valence_offset_eV": -0.11, "conduction_offset_eV": -2.15, "work_of_separation_J_per_m2": 1.91, "shortest_distance_across_A": 1.61, "interface_dipole_eV": -0.58, "alignment": "between types I and II, as the two valence edges are nearly level"}, "standard_errors": {}, "definitions": {"valence_offset_eV": "The film's valence edge less the substrate's.", "conduction_offset_eV": "The film's conduction edge less the substrate's.", "work_of_separation_J_per_m2": "The energy to part the interface into two relaxed slabs, with the film still strained.", "shortest_distance_across_A": "The shortest distance between an atom of the substrate and one of the film.", "interface_dipole_eV": "How far joining raises the film's levels against the substrate's, from where a common vacuum level puts them."}, "search": ["the learned potential PET-MAD, with D3's dispersion, relaxed 32 placings of 2 pairs of endings, and has a work of separation of 1.91 J/m² for this one", "Si₃N₄ ends, before relaxing and in one cell of its face, in N, Si₂N at 1.0 Å, N at 1.4 Å, SiN₂ at 2.4 Å (the cut goes through a plane of Si₂N₂, and leaves it partly filled, with N)", "GeO₂ ends, before relaxing and in one cell of its face, in O, Ge at 0.9 Å, O at 1.7 Å, O at 2.2 Å"], "other_endings": ["in the same DFT with Si₃N₄ ending in Si₂N, N at 1.1 Å, N at 1.4 Å, SiN₂ at 2.3 Å (the cut goes through a plane of Si₂N₂, and leaves it partly filled, with Si₂N), which ranks 0.75 J/m² behind: valence offset −3.93 eV, conduction offset −5.97 eV, dipole −0.63 eV and work of separation 1.68 J/m², with a bare ionisation energy of 6.28 eV for Si₃N₄ and O–Si nearest across (its joined cell's furthest atom, of O, moved 1.55 Å; less sure, for a field in a slab, charge in r²SCAN's own bands, states deep in a bare slab's gap, a rearranged joined cell and the start of a reaction or of mixing)"], "bonding": "shortest distance across 1.61 Å (O–Si, the film's atom first); contacts within 1.17 times their covalent radii and 0.7 Å of both atoms' shortest: O–Si 5.2 per nm² at 1.61–1.81 Å, Ge–N 5.2 per nm² at 1.90–2.00 Å", "structure": {"cell_A": [[2.903, 0.0, 0.0], [0.0, 13.159, 0.0], [0.0, 0.0, 51.2]], "symbols": "N Si N Si N Si N N Si N N Si N Si Si N Si N N Si N N Si N N Si N Si Si N Si N N Si N N Si N N Si N Si Si N Si N N Si N N Si N N Si N Si Si N Si N N Si N N Si N Si N Si N O Ge O O Ge O O Ge O O Ge O O Ge O O Ge O O Ge O O Ge O O Ge O O Ge O O Ge O O Ge O O Ge O O Ge O O Ge O O Ge O O Ge O O Ge O O Ge O O Ge O O Ge O O Ge O O Ge O O Ge O", "substrate_atoms": 70, "positions_from_the_learned_potential_A": [[2.18, 8.69, 6.8], [0.72, 8.3, 7.37], [0.72, 6.36, 7.66], [2.18, 5.62, 8.07], [0.72, 2.19, 8.1], [2.18, 2.52, 8.77], [2.17, 4.36, 9.13], [0.72, 8.64, 9.22], [0.73, 10.05, 10.07], [2.18, 10.93, 10.27], [2.18, 2.01, 10.53], [0.73, 7.56, 10.51], [2.18, 6.65, 10.64], [2.18, 4.88, 10.74], [0.72, 1.58, 11.32], [0.72, 12.98, 11.55], [2.18, 12.09, 11.62], [0.73, 4.54, 11.58], [0.73, 8.87, 11.8], [2.18, 9.28, 12.76], [2.18, 10.97, 12.96], [0.73, 2.19, 12.96], [0.73, 3.91, 13.17], [2.18, 4.41, 13.98], [2.18, 8.55, 14.33], [0.73, 1.15, 14.33], [2.18, 0.2, 14.36], [2.18, 11.64, 14.55], [0.73, 8.1, 15.16], [0.73, 6.38, 15.35], [2.18, 5.43, 15.38], [0.73, 11.19, 15.38], [0.73, 2.17, 15.73], [2.18, 2.67, 16.54], [2.18, 4.39, 16.76], [0.73, 8.77, 16.76], [0.73, 10.49, 16.97], [2.18, 10.99, 17.78], [2.18, 1.97, 18.13], [0.73, 7.73, 18.13], [2.18, 6.78, 18.16], [2.18, 5.06, 18.35], [0.73, 1.52, 18.96], [0.73, 12.96, 19.15], [2.18, 12.01, 19.18], [0.73, 4.61, 19.18], [0.73, 8.75, 19.53], [2.18, 9.25, 20.34], [2.18, 10.97, 20.56], [0.73, 2.15, 20.53], [0.73, 3.86, 20.79], [2.18, 4.16, 21.74], [2.18, 8.59, 21.89], [0.73, 1.1, 21.89], [2.18, 0.18, 21.95], [2.18, 11.62, 22.18], [0.72, 8.19, 22.69], [0.72, 6.45, 22.83], [2.17, 5.86, 23.55], [0.73, 11.23, 23.04], [0.73, 2.23, 23.23], [2.18, 3.17, 23.29], [2.18, 4.39, 24.45], [0.72, 8.84, 24.25], [0.73, 10.51, 24.65], [2.18, 10.83, 25.5], [0.72, 7.63, 25.41], [2.17, 6.73, 25.11], [2.17, 4.95, 26.15], [0.72, 5.45, 26.9], [0.71, 1.15, 44.4], [2.16, 0.64, 43.44], [0.72, 12.72, 42.65], [2.17, 1.84, 42.06], [0.72, 2.75, 41.24], [2.17, 12.37, 40.39], [0.72, 1.4, 39.9], [2.17, 0.56, 39.05], [0.72, 12.89, 38.17], [2.17, 1.93, 37.73], [0.72, 2.75, 36.86], [2.17, 12.35, 35.98], [0.72, 1.39, 35.54], [2.17, 0.56, 34.67], [0.72, 12.89, 33.79], [2.17, 1.93, 33.35], [0.72, 2.75, 32.47], [2.17, 12.38, 31.69], [0.72, 1.53, 31.11], [2.16, 0.48, 30.31], [0.71, 12.9, 29.55], [2.17, 1.83, 28.75], [0.72, 2.78, 28.11], [0.73, 12.52, 27.05], [0.71, 9.93, 44.4], [2.16, 9.41, 43.44], [0.72, 8.34, 42.65], [2.17, 10.61, 42.06], [0.72, 11.52, 41.24], [2.17, 7.98, 40.39], [0.72, 10.18, 39.9], [2.17, 9.33, 39.05], [0.72, 8.51, 38.17], [2.17, 10.7, 37.73], [0.72, 11.53, 36.86], [2.17, 7.97, 35.98], [0.72, 10.16, 35.54], [2.17, 9.33, 34.67], [0.72, 8.51, 33.79], [2.17, 10.7, 33.35], [0.72, 11.53, 32.47], [2.17, 7.96, 31.59], [0.72, 10.22, 31.0], [2.17, 9.42, 30.08], [0.72, 8.36, 29.43], [2.16, 10.43, 28.55], [2.18, 11.55, 27.24], [0.72, 8.19, 26.92], [0.71, 5.54, 44.4], [2.16, 5.03, 43.44], [0.72, 3.95, 42.65], [2.17, 6.23, 42.06], [0.72, 7.14, 41.24], [2.17, 3.6, 40.39], [0.72, 5.79, 39.9], [2.17, 4.95, 39.05], [0.72, 4.12, 38.17], [2.17, 6.31, 37.73], [0.72, 7.14, 36.86], [2.17, 3.58, 35.98], [0.72, 5.77, 35.54], [2.17, 4.95, 34.67], [0.72, 4.12, 33.79], [2.17, 6.31, 33.35], [0.72, 7.14, 32.47], [2.17, 3.64, 31.63], [0.72, 5.77, 31.1], [2.17, 4.91, 30.36], [0.72, 4.08, 29.38], [2.17, 6.28, 28.98], [0.72, 6.97, 28.2], [2.17, 3.3, 26.93]], "relaxed_positions_A": [[2.18, 8.69, 6.8], [0.72, 8.3, 7.37], [0.72, 6.36, 7.66], [2.18, 5.62, 8.07], [0.72, 2.19, 8.1], [2.18, 2.52, 8.77], [2.17, 4.36, 9.13], [0.72, 8.64, 9.22], [0.73, 10.05, 10.07], [2.18, 10.93, 10.27], [2.18, 2.01, 10.53], [0.73, 7.56, 10.51], [2.18, 6.65, 10.64], [2.18, 4.88, 10.74], [0.72, 1.58, 11.32], [0.72, 12.98, 11.55], [2.18, 12.09, 11.62], [0.73, 4.54, 11.58], [0.73, 8.87, 11.8], [2.18, 9.28, 12.76], [2.18, 10.97, 12.96], [0.73, 2.19, 12.96], [0.73, 3.91, 13.17], [2.18, 4.41, 13.98], [2.18, 8.55, 14.33], [0.73, 1.15, 14.33], [2.18, 0.2, 14.36], [2.18, 11.64, 14.55], [0.73, 8.1, 15.16], [0.73, 6.38, 15.35], [2.18, 5.43, 15.38], [0.73, 11.19, 15.38], [0.73, 2.17, 15.73], [2.18, 2.67, 16.54], [2.18, 4.39, 16.76], [0.73, 8.77, 16.76], [0.73, 10.49, 16.97], [2.18, 10.99, 17.78], [2.18, 1.97, 18.13], [0.73, 7.73, 18.13], [2.18, 6.78, 18.16], [2.18, 5.06, 18.35], [0.73, 1.52, 18.96], [0.73, 12.96, 19.15], [2.18, 12.01, 19.18], [0.73, 4.61, 19.18], [0.73, 8.75, 19.53], [2.18, 9.25, 20.34], [2.18, 10.97, 20.56], [0.73, 2.15, 20.53], [0.73, 3.86, 20.8], [2.18, 4.16, 21.74], [2.18, 8.6, 21.89], [0.73, 1.1, 21.9], [2.18, 0.18, 21.95], [2.18, 11.62, 22.19], [0.73, 8.2, 22.71], [0.73, 6.46, 22.86], [2.18, 5.88, 23.59], [0.73, 11.23, 23.04], [0.73, 2.25, 23.23], [2.18, 3.18, 23.3], [2.18, 4.4, 24.46], [0.73, 8.85, 24.27], [0.73, 10.52, 24.67], [2.18, 10.84, 25.52], [0.73, 7.64, 25.44], [2.18, 6.73, 25.15], [2.17, 4.93, 26.18], [0.72, 5.44, 26.93], [0.72, 1.14, 44.43], [2.17, 0.62, 43.46], [0.72, 12.71, 42.68], [2.17, 1.83, 42.08], [0.72, 2.73, 41.26], [2.17, 12.36, 40.41], [0.72, 1.39, 39.93], [2.17, 0.55, 39.07], [0.72, 12.88, 38.19], [2.17, 1.91, 37.75], [0.72, 2.74, 36.88], [2.17, 12.34, 36.0], [0.72, 1.37, 35.56], [2.17, 0.55, 34.69], [0.72, 12.88, 33.81], [2.17, 1.91, 33.37], [0.72, 2.74, 32.5], [2.17, 12.37, 31.72], [0.71, 1.51, 31.14], [2.16, 0.46, 30.33], [0.71, 12.87, 29.58], [2.17, 1.81, 28.78], [0.72, 2.76, 28.14], [0.73, 12.53, 27.09], [0.72, 9.91, 44.43], [2.17, 9.4, 43.46], [0.72, 8.32, 42.68], [2.17, 10.6, 42.08], [0.72, 11.51, 41.26], [2.17, 7.97, 40.41], [0.72, 10.16, 39.93], [2.17, 9.32, 39.07], [0.72, 8.49, 38.19], [2.17, 10.68, 37.75], [0.72, 11.51, 36.88], [2.17, 7.95, 36.0], [0.72, 10.15, 35.56], [2.17, 9.32, 34.69], [0.72, 8.49, 33.81], [2.17, 10.68, 33.37], [0.72, 11.51, 32.5], [2.17, 7.95, 31.62], [0.72, 10.22, 31.02], [2.17, 9.41, 30.12], [0.72, 8.35, 29.47], [2.17, 10.42, 28.58], [2.18, 11.55, 27.28], [0.73, 8.2, 26.95], [0.72, 5.53, 44.43], [2.17, 5.01, 43.46], [0.72, 3.94, 42.68], [2.17, 6.21, 42.08], [0.72, 7.12, 41.26], [2.17, 3.58, 40.41], [0.72, 5.78, 39.93], [2.17, 4.93, 39.07], [0.72, 4.1, 38.19], [2.17, 6.3, 37.75], [0.72, 7.12, 36.88], [2.17, 3.57, 36.0], [0.72, 5.76, 35.56], [2.17, 4.93, 34.69], [0.72, 4.1, 33.81], [2.17, 6.3, 33.37], [0.72, 7.12, 32.5], [2.17, 3.63, 31.66], [0.72, 5.76, 31.13], [2.17, 4.89, 30.38], [0.72, 4.07, 29.4], [2.17, 6.27, 29.0], [0.72, 6.96, 28.22], [2.17, 3.28, 26.95]], "largest_force_eV_per_A": 0.137}, "notes_on_the_results": {"warnings": ["The slab of Si₃N₄ carries a field, by which its levels are put 0.28 eV higher at the interface than in its middle. The values are less sure for that.", "Alone, the slab of Si₃N₄ has states deep in its gap, as a face that isn't fully reconstructed does. Its bare levels, the dipole and the work may therefore be far from a real surface's, and so may the line-up where the crystals hardly bond.", "The joined cell has rearranged, moving an atom of Ge in GeO₂ by 1.7 Å, and another search could end elsewhere.", "The crystals have begun to react or mix, and the values include that. These atoms have lost at least half of their shortest bonds to their own crystal, and are bonded to the other: 1 O of GeO₂ (from Ge to Si)."]}, "run_times": ["structure search with the learned potential PET-MAD and D3 (142 atoms): 555 s on 16 vCPUs (AMD EPYC).", "r²SCAN+rVV10 potentials and edges of a bulk crystal in our DFT code, 2 runs (6 to 14 atoms): 4 to 7 s each on 16 vCPUs (AMD EPYC).", "HSE06 band edges of a bulk crystal in our DFT code, 2 runs (6 to 14 atoms): 5 to 12 s each on 16 vCPUs (AMD EPYC).", "r²SCAN+rVV10 relaxation of a slab in our DFT code, 5 runs (70 to 142 atoms): 73 to 2,047 s each on 16 vCPUs (AMD EPYC, Intel Xeon).", "r²SCAN+rVV10 single point of a slab in our DFT code, 5 runs (70 to 142 atoms): 32 to 473 s each on 16 vCPUs (AMD EPYC, Intel Xeon)."]}